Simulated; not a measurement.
{"series": "Adsorption of the compounds MF5 on hydroxylated α-Al₂O₃(0001), with 15.3 bridging OH per nm²", "what_changes": "the central atom M", "about": "These values are gathered from the members' own records, and the series may have further members that aren't given here. A pair of members is compared in the methods that have both. The methods disagree on it if two put it in opposite orders, each by more than any stated margin, and it's otherwise too close to tell if one is within that margin. Signs are counted likewise. A percentage is null where the mean size is within the margin. Agreement between methods doesn't show that they're right.", "quantities": [{"quantity": "adsorption energy, in eV", "methods_and_checks": ["Plane-wave PAW DFT, with one adsorbate in a periodic slab's cell. A learned potential proposed the poses, r²SCAN+rVV10 relaxed the best, and the other functionals took its lowest structure, which they relaxed again on metals and left as it was elsewhere, so another form may be lower in them. Each value is for the lowest structure found in which the adsorbate stays whole, counted from the clean slab and the free adsorbate, and is negative for binding. A member that reacted in every start, or in effect in its lowest structure, is missing. Reactions weren't searched for and no barrier was calculated, so a member with no remark on a lower product may be only metastable too. Members can also differ in their cell, as each one's coverage shows, and unlike surfaces in their slab's thickness and in how fully they're ended."], "members": [{"member": "PF5", "note": "0.7 per nm²; P bonded to the surface's O at 1.78 Å, hydrogen-bonded, with 1 Al–O bond of the slab opened; the search also met a lower product of a reaction, at -1.75 eV in r²SCAN+rVV10; its class is unchecked against measurements", "r²SCAN+rVV10": -1.27, "rev-vdW-DF2": -1.08, "RPBE-D3": -0.96, "HSE06-D3": -1.24, "ωB97M-V": -1.24}, {"member": "NbF5", "note": "0.7 per nm²; Nb bonded to the surface's O at 2.12 Å, hydrogen-bonded, with 1 Al–O bond of the slab opened; counted from the monomer, though its vapour can be largely dimers; its class is unchecked against measurements", "r²SCAN+rVV10": -1.82, "rev-vdW-DF2": -1.57, "RPBE-D3": -1.46, "HSE06-D3": -1.82, "ωB97M-V": -1.82}, {"member": "IF5", "note": "0.7 per nm²; I partly bonded to the surface's O at 2.64 Å; its class is unchecked against measurements", "r²SCAN+rVV10": -1.33, "rev-vdW-DF2": -1.34, "RPBE-D3": -1.29, "HSE06-D3": -1.33, "ωB97M-V": -1.21}, {"member": "TaF5", "note": "0.7 per nm²; Ta bonded to the surface's O at 2.10 Å, hydrogen-bonded, with 1 Al–O bond of the slab opened; counted from the monomer, though its vapour can be largely dimers; its class is unchecked against measurements", "r²SCAN+rVV10": -2.01, "rev-vdW-DF2": -1.73, "RPBE-D3": -1.66, "HSE06-D3": -2.03, "ωB97M-V": -2.03}], "agreement": {"margin": 0.05, "all methods": {"on_each_member's_sign": {"agree": 4, "disagree": 0}, "on_each_pair's_order": {"agree": 5, "disagree": 0, "too_close_to_tell": 1}}, "rev-vdW-DF2 against r²SCAN+rVV10": {"on_each_member's_sign": {"agree": 4, "disagree": 0}, "on_each_pair's_order": {"agree": 6, "disagree": 0}, "mean_difference": 0.177, "mean_absolute_difference_as_percent_of_the_mean_size": 11.4, "mean_absolute_difference_in_changes_between_members_as_percent_of_their_mean_size": 34.3}, "RPBE-D3 against r²SCAN+rVV10": {"on_each_member's_sign": {"agree": 4, "disagree": 0}, "on_each_pair's_order": {"agree": 6, "disagree": 0}, "mean_difference": 0.265, "mean_absolute_difference_as_percent_of_the_mean_size": 16.5, "mean_absolute_difference_in_changes_between_members_as_percent_of_their_mean_size": 36.9}, "HSE06-D3 against r²SCAN+rVV10": {"on_each_member's_sign": {"agree": 4, "disagree": 0}, "on_each_pair's_order": {"agree": 6, "disagree": 0}, "mean_difference": 0.0025, "mean_absolute_difference_as_percent_of_the_mean_size": 0.8, "mean_absolute_difference_in_changes_between_members_as_percent_of_their_mean_size": 5.5}, "ωB97M-V against r²SCAN+rVV10": {"on_each_member's_sign": {"agree": 4, "disagree": 0}, "on_each_pair's_order": {"agree": 5, "disagree": 0, "too_close_to_tell": 1}, "mean_difference": 0.0325, "mean_absolute_difference_as_percent_of_the_mean_size": 2.6, "mean_absolute_difference_in_changes_between_members_as_percent_of_their_mean_size": 16.6}}}]}